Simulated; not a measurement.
{"series": "Single impacts of Ar at 75 eV on bare Cu(111), along the normal", "what_changes": "the aim", "about": "These values are gathered from the members' own records, and the series may have further members that aren't given here. A pair of members is compared in the methods that have both. The methods disagree on it if two put it in opposite orders, each by more than any stated margin, and it's otherwise too close to tell if one is within that margin. Signs are counted likewise. A percentage is null where the mean size is within the margin. Agreement between methods doesn't show that they're right.", "quantities": [{"quantity": "the share of its energy that the projectile takes away, in %", "methods_and_checks": ["Each value is from one trajectory of a neutral atom into a slab at rest, by Born–Oppenheimer dynamics in VASP in the functional that is named. In r²SCAN this method passed our check against measured scattering and trapping of noble gases on Pt and W, which doesn't test damage or sputtering. The periodic cells are small, which can change what leaves and the damage. Such cells were tested against much larger ones with Ar, on a learned potential. Where either cell lost an atom off its top, both lost as many in about 70%. The counts of broken bonds differed by 28% of their mean. Bonds are judged by distance."], "members": [{"member": "a point 0.1 Å from the highest Cu atom", "note": "In r²SCAN: The Ar is reflected, and keeps 7.16 eV (9.5% of its energy). Nothing else leaves within 531 fs. Once relaxed, atoms of the slab that have moved by over 1 Å: 5 Cu (the deepest began 4.2 Å beneath the host's top), of which 4 took a like atom's place. The furthest move is 4.37 Å. Bonds between its remaining atoms that are broken: 31 Cu–Cu. New ones: 26 Cu–Cu (2.49 to 2.62 Å). Its own record lists a doubt.", "r²SCAN": 9.5}, {"member": "a point 0.1 Å from the middle of the widest gap between the top atoms", "note": "In r²SCAN: The Ar is reflected, and keeps 3.82 eV (5.1% of its energy). Nothing else leaves within 405 fs. No bond is left broken or new.", "r²SCAN": 5.1}, {"member": "point 1 of an evenly scattered sequence", "note": "In r²SCAN: The Ar is reflected, and keeps 1.63 eV (2.2% of its energy). Nothing else leaves within 466 fs. Once relaxed, atoms of the slab that have moved by over 1 Å: 9 Cu (the deepest began 2.1 Å beneath the host's top), of which 6 took a like atom's place. The furthest move is 5.04 Å. Bonds between its remaining atoms that are broken: 49 Cu–Cu. New ones: 37 Cu–Cu (2.44 to 2.59 Å). Its own record lists a doubt.", "r²SCAN": 2.2}]}, {"quantity": "the projectile's greatest depth beneath the host's highest atom, in Å", "methods_and_checks": ["Each value is from one trajectory of a neutral atom into a slab at rest, by Born–Oppenheimer dynamics in VASP in the functional that is named. In r²SCAN this method passed our check against measured scattering and trapping of noble gases on Pt and W, which doesn't test damage or sputtering."], "members": [{"member": "a point 0.1 Å from the highest Cu atom", "note": "Its own record lists a doubt.", "r²SCAN": -0.95}, {"member": "a point 0.1 Å from the middle of the widest gap between the top atoms", "r²SCAN": 2.95}, {"member": "point 1 of an evenly scattered sequence", "note": "Its own record lists a doubt.", "r²SCAN": -0.03}]}, {"quantity": "the greatest kinetic energy of any of the slab's atoms, in eV", "methods_and_checks": ["Each value is from one trajectory of a neutral atom into a slab at rest, by Born–Oppenheimer dynamics in VASP in the functional that is named. In r²SCAN this method passed our check against measured scattering and trapping of noble gases on Pt and W, which doesn't test damage or sputtering."], "members": [{"member": "a point 0.1 Å from the highest Cu atom", "note": "Its own record lists a doubt.", "r²SCAN": 62.51}, {"member": "a point 0.1 Å from the middle of the widest gap between the top atoms", "r²SCAN": 17.13}, {"member": "point 1 of an evenly scattered sequence", "note": "Its own record lists a doubt.", "r²SCAN": 34.89}]}, {"quantity": "the potential energy at the step with the greatest force on the projectile, in eV", "methods_and_checks": ["Single points in VASP on structures from one r²SCAN trajectory for each member, counted from the slab at rest and the projectile far away. All the methods share those structures, and what an impact leaves is partly chance, so their agreement doesn't make a jump between members a trend. No such energy has been checked against a measurement."], "members": [{"member": "a point 0.1 Å from the highest Cu atom", "note": "Its own record lists a doubt.", "r²SCAN": 46.75, "r²SCAN+rVV10": 46.54, "PBEsol": 45.75, "RPBE": 47.78}, {"member": "a point 0.1 Å from the middle of the widest gap between the top atoms", "r²SCAN": 36.24, "r²SCAN+rVV10": 35.92, "PBEsol": 35.13, "RPBE": 39.93}, {"member": "point 1 of an evenly scattered sequence", "note": "Its own record lists a doubt.", "r²SCAN": 34.05, "r²SCAN+rVV10": 33.83, "PBEsol": 33.05, "RPBE": 35.24}], "agreement": {"margin": 0.2, "all methods": {"on_each_member's_sign": {"agree": 3, "disagree": 0}, "on_each_pair's_order": {"agree": 3, "disagree": 0}}, "r²SCAN+rVV10 against r²SCAN": {"on_each_member's_sign": {"agree": 3, "disagree": 0}, "on_each_pair's_order": {"agree": 3, "disagree": 0}, "mean_difference": -0.25, "mean_absolute_difference_as_percent_of_the_mean_size": 0.6, "mean_absolute_difference_in_changes_between_members_as_percent_of_their_mean_size": 0.9}, "PBEsol against r²SCAN": {"on_each_member's_sign": {"agree": 3, "disagree": 0}, "on_each_pair's_order": {"agree": 3, "disagree": 0}, "mean_difference": -1.04, "mean_absolute_difference_as_percent_of_the_mean_size": 2.7, "mean_absolute_difference_in_changes_between_members_as_percent_of_their_mean_size": 0.9}, "RPBE against r²SCAN": {"on_each_member's_sign": {"agree": 3, "disagree": 0}, "on_each_pair's_order": {"agree": 3, "disagree": 0}, "mean_difference": 1.97, "mean_absolute_difference_as_percent_of_the_mean_size": 5.0, "mean_absolute_difference_in_changes_between_members_as_percent_of_their_mean_size": 20.9}}}, {"quantity": "the lasting energy of the relaxed slab and of all that left it, in eV", "methods_and_checks": ["Single points in VASP on structures from one r²SCAN trajectory for each member, counted from the slab at rest and the projectile far away. All the methods share those structures, and what an impact leaves is partly chance, so their agreement doesn't make a jump between members a trend. No such energy has been checked against a measurement. The periodic cells are small, which can change what leaves and the damage. Such cells were tested against much larger ones with Ar, on a learned potential. Where either cell lost an atom off its top, both lost as many in about 70%. The counts of broken bonds differed by 28% of their mean. Bonds are judged by distance."], "members": [{"member": "a point 0.1 Å from the highest Cu atom", "note": "One k-point couples the damage to its periodic images, so each method's value includes +0.20 eV, by which a shifted 2×2 mesh changes r²SCAN's on the same structures. Its own record lists a doubt.", "r²SCAN": 1.84, "r²SCAN+rVV10": 1.93, "PBEsol": 1.96, "RPBE": 1.35}, {"member": "a point 0.1 Å from the middle of the widest gap between the top atoms", "note": "No bond is left broken or new."}, {"member": "point 1 of an evenly scattered sequence", "note": "One k-point couples the damage to its periodic images, so each method's value includes +0.62 eV, by which a shifted 2×2 mesh changes r²SCAN's on the same structures. Its own record lists a doubt.", "r²SCAN": 4.29, "r²SCAN+rVV10": 4.51, "PBEsol": 4.57, "RPBE": 3.31}], "agreement": {"margin": 0.3, "all methods": {"on_each_member's_sign": {"agree": 2, "disagree": 0}, "on_each_pair's_order": {"agree": 1, "disagree": 0}}, "r²SCAN+rVV10 against r²SCAN": {"on_each_member's_sign": {"agree": 2, "disagree": 0}, "on_each_pair's_order": {"agree": 1, "disagree": 0}, "mean_difference": 0.155, "mean_absolute_difference_as_percent_of_the_mean_size": 5.1, "mean_absolute_difference_in_changes_between_members_as_percent_of_their_mean_size": 5.3}, "PBEsol against r²SCAN": {"on_each_member's_sign": {"agree": 2, "disagree": 0}, "on_each_pair's_order": {"agree": 1, "disagree": 0}, "mean_difference": 0.2, "mean_absolute_difference_as_percent_of_the_mean_size": 6.5, "mean_absolute_difference_in_changes_between_members_as_percent_of_their_mean_size": 6.5}, "RPBE against r²SCAN": {"on_each_member's_sign": {"agree": 2, "disagree": 0}, "on_each_pair's_order": {"agree": 1, "disagree": 0}, "mean_difference": -0.735, "mean_absolute_difference_as_percent_of_the_mean_size": 24.0, "mean_absolute_difference_in_changes_between_members_as_percent_of_their_mean_size": 20.0}}}]}